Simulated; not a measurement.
{"material": "P4/nmm CuMnAs(001) on Pm-3m LaAlO₃(100)", "family": "metals on semiconductors and insulators", "design": {"substrate": "LaAlO3 Pm-3m", "film": "CuMnAs", "fit": 1}, "method": "One abrupt interface between two stoichiometric slabs in vacuum, at 0 K, with the film strained to the substrate. Indices are on the axes of each space group's standard setting. Each crystal was relaxed beforehand in r²SCAN+rVV10 in VASP. The learned potential PET-MAD ranked its faces and endings, and with D3 chose the arrangement, and but for magnetic metals and some other magnets set the film's thinning and inner displacements and each slab's far face, which DFT holds as they are. r²SCAN+rVV10 in our DFT code (PAW, 480 eV, dipole correction) relaxed up to 6 Å on each side of the interface, and the same atoms of each slab alone, for up to three pairs of endings. The values are those of the pair with the highest work of separation less the cost of its two cuts, which is the potential's less what the bare slabs gain in DFT. Band edges are those of the unstrained bulk crystals in HSE06, plus any spin–orbit shift from r²SCAN in VASP, lined up by the atoms' potentials in each slab's middle, and followed to the interface along any field there.", "check_against_measurements": {"summary": "The barriers were compared with published measurements on 249 pairs, whatever face was measured and with a pair's two barriers related by its measured gap, and were 0.45 eV off for electrons and 0.53 for holes (root mean square), with the largest misses on wide gaps. Their differences between two substrates under one metal beat predicting none, though for electrons only narrowly without the gaps of over 5 eV, but those between two metals on one substrate didn't: they were 0.44 eV off against 0.38, though 70% of those measured at 0.2 eV or more had the right sign. The works were compared with those of 62 pairs, mostly from liquid drops on ceramics or glass and then raised by 28% (the median by which the solid metals' calculated surface energies exceed their liquids' measured surface tensions), and were 0.76 J/m² too high on average, most of all on nitrides, SiC and diamond, and their differences were worse than predicting none (1.04 against 0.54 J/m²). The dipole is unchecked. Where two metals' barriers were calculated to differ by 0.65 eV or more, the measured difference was typically a third of that, so a ranking of metals is the calculation's, and may not hold in real contacts. The 25 electron barriers that were calculated at 0.6 eV or less, with 1.5 eV or more for holes, were 0.5 eV too low on average. About a fifth of the library was added after this comparison: most of its magnets, ordered alloys and semimetals, every crystal of over 24 atoms, and those with Pr, Nd or a noble gas. Eleven electron barriers with those metals, seven of them Cr's, were then 0.77 eV off, or 0.43 without Cr on BN, which was 2.2 eV too low. Three more were stopped unfinished.", "properties": {"electron barrier": {"bar": "missed, with an error in a change of substrate of 0.63 eV, against a bar of 0.40 and 1.31 for predicting no change", "least_change_taken_as_resolved": "0.65 eV"}, "hole barrier": {"bar": "missed, with an error in a change of substrate of 0.80 eV, against a bar of 0.40 and 1.71 for predicting no change", "least_change_taken_as_resolved": "0.8 eV"}}, "failed": {"a barrier's change between two metals on one substrate": "an error of 0.44 eV, against a bar of 0.40 and 0.38 for predicting no change", "work of separation": "an error in a change of 1.04 J/m², against a bar of 0.45 and 0.54 for predicting no change"}}, "known_limit": "Against measurements of liquid metals on crystals with a gap, this method's works of separation did worse than predicting no change. They are those of ideal, clean faces, and can be many times the measured ones, above all on diamond, SiC and nitrides.", "warnings": ["r²SCAN often makes a magnetic metal's moments too large, as it may CuMnAs's.", "Nothing tests how far the two crystals would react in time, or whether this interface could be grown. Other faces, endings or oxygen contents can give very different values."], "caution": "Some of these results are doubtful; see the notes after them.", "substrate": {"formula": "LaAlO3", "space_group": "Pm-3m", "lattice_lengths_A": [3.775, 3.775, 3.775], "face": "(100)", "cells_in_the_ending": 4, "outer_planes_before_relaxing": "Al₄O₇, La₄O₄ at 1.9 Å", "on_the_relaxed_bare_face": "each element's outermost atom lies at a depth of 0.0 Å for O, 0.1 Å for Al and 1.9 Å for La", "hse06_gap_eV": 4.87, "r2scan_rvv10_gap_without_spin_orbit_coupling_eV": 4.0, "spin_orbit_coupling_included": true, "bare_ionisation_energy_eV": 7.07, "bare_electron_affinity_eV": 2.2}, "film": {"formula": "CuMnAs", "space_group": "P4/nmm", "lattice_lengths_A": [3.777, 3.777, 6.269], "face": "(001)", "cells_in_the_ending": 1, "outer_planes_before_relaxing": "Cu₂, As at 1.7 Å, Mn at 2.1 Å", "on_the_relaxed_bare_face": "each element's outermost atom lies at a depth of 0.0 Å for Cu, 1.5 Å for As and 2.0 Å for Mn", "space_group_note": "The group is that without the spins. The cell was relaxed in a magnetic order of lower symmetry.", "note": "The lattice lengths are the unstrained crystal's, and the bare levels the strained film's.", "bare_work_function_eV": 4.68}, "fit": "4 cells of CuMnAs(001) on 4 of LaAlO₃(100), with [010] along [010], in 57.0 Å² and 148 atoms; the film is strained by −0.1% and −0.1% in the plane and +0.1% along its normal", "values": {"electron_barrier_eV": 1.39, "hole_barrier_eV": 3.48, "work_of_separation_J_per_m2": 2.01, "shortest_distance_across_A": 2.01, "interface_dipole_eV": 1.09}, "standard_errors": {}, "definitions": {"electron_barrier_eV": "The substrate's conduction edge less the Fermi level.", "hole_barrier_eV": "The Fermi level less the substrate's valence edge.", "work_of_separation_J_per_m2": "The energy to part the interface into two relaxed slabs, with the film still strained.", "shortest_distance_across_A": "The shortest distance between an atom of the substrate and one of the film.", "interface_dipole_eV": "How far joining raises the film's levels against the substrate's, from where a common vacuum level puts them."}, "search": ["the learned potential PET-MAD, with D3's dispersion, relaxed 48 placings of 6 pairs of endings, and has a work of separation of 2.01 J/m² for this one", "LaAlO₃(100) is made neutral by a partly filled outer plane, and ends, before relaxing and in 4 cells of its face, in Al₄O₇, La₄O₄ at 1.9 Å", "CuMnAs ends, before relaxing and in one cell of its face, in Cu₂, As at 1.7 Å, Mn at 2.1 Å", "the potential has no spin, and was given Ti in place of Mn", "in the search, magnetic CuMnAs kept its bulk's structure throughout"], "other_endings": ["in the same DFT with LaAlO₃ ending in O, La₄O₄ at 1.9 Å, which ranks 0.64 J/m² behind: electron barrier 1.59 eV, hole barrier 3.28 eV, dipole +1.75 eV and work of separation 1.36 J/m², with a bare ionisation energy of 6.21 eV for LaAlO₃ and Cu–O nearest across (its joined cell's furthest atom, of O, moved 1.85 Å; less sure, for a rearranged joined cell and the start of a reaction or of mixing)", "in the same DFT with LaAlO₃ ending in O, La₄O₄ at 1.9 Å and CuMnAs ending in As, Mn at 0.5 Å, Mn at 2.5 Å, As at 3.0 Å, which ranks 0.79 J/m² behind: electron barrier 2.76 eV, hole barrier 2.11 eV, dipole +1.12 eV and work of separation 1.26 J/m², with a bare ionisation energy of 6.21 eV for LaAlO₃, a bare work function of 5.22 eV for CuMnAs and Mn–O nearest across (its joined cell's furthest atom, of O, moved 0.43 Å)"], "bonding": "shortest distance across 2.01 Å (Cu–O, the film's atom first); contacts within 1.17 times their covalent radii and 0.7 Å of both atoms' shortest: Cu–O 12.3 per nm² at 2.01–2.13 Å, Cu–Al 14.0 per nm² at 2.61–2.73 Å", "magnetism": ["bulk CuMnAs is antiferromagnetic, with 4.0 µB on Mn, which came lowest from 8 collinear starts in VASP's r²SCAN before it was relaxed, by 18 meV for each magnetic atom; longer and non-collinear orders weren't tried, and the real crystal's may differ", "in our DFT code's spheres, which differ from VASP's, its magnetic atoms nearest the interface have 3.9 µB on Mn, against 3.9 µB on Mn at the bare face; inside the slab they have 3.9 µB on Mn", "CuMnAs's cells are counted as magnetic ones, and its slab's moments needn't cancel", "with spins started as in the bulk, the joined cell has 0.1 µB, and its parts 0.6"], "moments_of_the_structures_atoms_bohr_magnetons": [-0.0, 0.0, -0.0, -0.0, 0.0, 0.0, -0.0, -0.0, -0.0, 0.0, -0.0, -0.0, 0.0, -0.0, -0.0, 0.0, -0.0, 0.0, 0.0, -0.0, 0.0, 0.0, 0.0, 0.0, 0.0, 0.0, 0.0, 0.0, 0.0, -0.0, -0.0, -0.0, -0.0, -0.0, 0.0, 0.0, -0.0, -0.0, -0.0, -0.0, -0.0, -0.0, -0.0, -0.0, -0.0, -0.0, -0.0, -0.0, -0.0, -0.0, -0.0, 0.0, -0.0, -0.0, -0.0, -0.0, -0.0, -0.0, -0.0, -0.0, 0.0, -0.0, -0.0, -0.0, -0.0, -0.0, -0.0, -0.0, -0.0, -0.0, -0.0, -0.0, -0.0, -0.0, 0.0, -0.0, -0.0, 0.0, -0.0, -0.0, -0.0, 0.0, -0.01, -0.0, -0.01, 0.0, 0.0, -0.0, 0.0, -0.0, 0.0, 0.01, -0.0, 0.0, 0.0, 0.0, 0.0, 0.0, 0.0, 0.0, -0.09, 3.98, -3.89, 0.04, 0.01, 0.01, 0.01, 3.87, -3.86, -0.0, -0.01, -0.03, -0.09, 3.98, -3.89, 0.04, 0.01, 0.01, 0.01, 3.87, -3.88, -0.0, -0.01, -0.02, -0.09, 3.98, -3.89, 0.04, 0.01, 0.01, 0.01, 3.89, -3.86, -0.0, -0.01, -0.02, -0.09, 3.98, -3.89, 0.04, 0.01, 0.01, 0.01, 3.89, -3.88, -0.0, -0.01, -0.0], "structure": {"cell_A": [[7.55, 0.0, 0.0], [0.0, 7.55, 0.0], [0.0, 0.0, 44.8]], "symbols": "O La O La O La O La O Al O O Al O O Al O O Al O O La O La O La O La O Al O O Al O O Al O O Al O O La O La O La O La O Al O O Al O O Al O O Al O O La O La O La O La O Al O O Al O O Al O O Al O O La O La O La O La O Al O O Al O Al O O Al O O As Mn Mn As Cu Cu As Mn Mn As Cu Cu As Mn Mn As Cu Cu As Mn Mn As Cu Cu As Mn Mn As Cu Cu As Mn Mn As Cu Cu As Mn Mn As Cu Cu As Mn Mn As Cu Cu", "substrate_atoms": 100, "positions_from_the_learned_potential_A": [[5.66, 3.78, 6.78], [7.52, 7.55, 8.35], [5.66, 6.03, 8.23], [7.4, 3.78, 8.07], [5.66, 1.52, 8.23], [3.81, 7.55, 8.35], [1.88, 5.67, 8.08], [3.93, 3.77, 8.07], [1.89, 1.88, 8.08], [5.66, 5.68, 10.09], [7.55, 5.67, 10.07], [5.66, 7.55, 10.36], [5.66, 1.86, 10.09], [7.55, 1.87, 10.06], [5.66, 3.77, 9.86], [1.89, 5.62, 10.02], [3.77, 5.67, 10.07], [1.89, 0.0, 10.05], [1.89, 1.93, 10.01], [3.77, 1.87, 10.07], [1.89, 3.77, 10.15], [0.03, 0.0, 11.99], [5.66, 5.54, 11.96], [0.01, 3.78, 11.96], [5.66, 2.01, 11.97], [3.74, 0.0, 11.99], [1.89, 5.69, 11.96], [3.76, 3.78, 11.96], [1.89, 1.85, 11.96], [5.66, 5.66, 13.85], [0.0, 5.66, 13.85], [5.66, 0.0, 13.85], [5.66, 1.89, 13.85], [0.0, 1.89, 13.85], [5.66, 3.77, 13.85], [1.89, 5.66, 13.85], [3.77, 5.66, 13.85], [1.89, 0.0, 13.85], [1.89, 1.89, 13.85], [3.77, 1.89, 13.85], [1.89, 3.77, 13.85], [0.0, 0.0, 15.74], [5.66, 5.66, 15.74], [0.0, 3.77, 15.74], [5.66, 1.89, 15.74], [3.77, 0.0, 15.74], [1.89, 5.66, 15.74], [3.77, 3.77, 15.74], [1.89, 1.89, 15.74], [5.66, 5.66, 17.63], [0.0, 5.66, 17.63], [5.66, 0.0, 17.63], [5.66, 1.89, 17.63], [0.0, 1.89, 17.63], [5.66, 3.77, 17.63], [1.89, 5.66, 17.63], [3.77, 5.66, 17.63], [1.89, 0.0, 17.63], [1.89, 1.89, 17.63], [3.77, 1.89, 17.63], [1.89, 3.77, 17.63], [0.0, 0.0, 19.51], [5.66, 5.66, 19.51], [0.0, 3.77, 19.51], [5.66, 1.89, 19.51], [3.77, 0.0, 19.51], [1.89, 5.66, 19.51], [3.77, 3.77, 19.51], [1.89, 1.89, 19.51], [5.66, 5.64, 21.4], [7.54, 5.66, 21.41], [5.67, 7.55, 21.52], [5.66, 1.91, 21.4], [7.54, 1.88, 21.41], [5.66, 3.77, 21.34], [1.89, 5.68, 21.38], [3.78, 5.67, 21.41], [1.89, 7.55, 21.38], [1.89, 1.87, 21.38], [3.78, 1.88, 21.41], [1.89, 3.77, 21.42], [0.03, 0.0, 23.29], [5.66, 5.47, 23.35], [0.04, 3.78, 23.24], [5.67, 2.08, 23.35], [3.75, 7.55, 23.3], [1.89, 5.69, 23.26], [3.73, 3.78, 23.25], [1.89, 1.85, 23.26], [5.66, 5.72, 25.18], [7.55, 5.64, 25.1], [5.66, 0.0, 25.07], [5.66, 1.84, 25.18], [7.55, 1.92, 25.1], [1.89, 5.65, 25.12], [3.78, 5.64, 25.09], [1.89, 0.0, 25.12], [1.89, 1.9, 25.12], [3.78, 1.91, 25.09], [1.89, 3.78, 25.09], [1.89, 5.66, 38.02], [3.78, 3.78, 37.55], [1.89, 5.66, 35.54], [3.78, 3.78, 35.06], [3.78, 5.66, 33.41], [1.89, 3.78, 33.41], [1.89, 5.66, 31.75], [3.78, 3.78, 31.27], [1.89, 5.66, 29.26], [3.78, 3.78, 28.79], [3.78, 5.66, 27.13], [1.89, 3.78, 27.13], [5.67, 5.66, 38.02], [0.0, 3.78, 37.55], [5.67, 5.66, 35.54], [0.0, 3.78, 35.06], [0.0, 5.66, 33.41], [5.67, 3.78, 33.41], [5.67, 5.66, 31.75], [0.0, 3.78, 31.27], [5.67, 5.66, 29.26], [0.0, 3.78, 28.79], [0.0, 5.66, 27.13], [5.67, 3.78, 27.13], [1.89, 1.89, 38.02], [3.78, 0.0, 37.55], [1.89, 1.89, 35.54], [3.78, 0.0, 35.06], [3.78, 1.89, 33.41], [1.89, 0.0, 33.41], [1.89, 1.89, 31.75], [3.78, 0.0, 31.27], [1.89, 1.89, 29.26], [3.78, 0.0, 28.79], [3.78, 1.89, 27.13], [1.89, 0.0, 27.13], [5.67, 1.89, 38.02], [0.0, 0.0, 37.55], [5.67, 1.89, 35.54], [0.0, 0.0, 35.06], [0.0, 1.89, 33.41], [5.67, 0.0, 33.41], [5.67, 1.89, 31.75], [0.0, 0.0, 31.27], [5.67, 1.89, 29.26], [0.0, 0.0, 28.79], [0.0, 1.89, 27.13], [5.67, 0.0, 27.13]], "relaxed_positions_A": [[5.66, 3.78, 6.78], [7.52, 7.55, 8.35], [5.66, 6.03, 8.23], [7.4, 3.78, 8.07], [5.66, 1.52, 8.23], [3.81, 7.55, 8.35], [1.88, 5.67, 8.08], [3.93, 3.77, 8.07], [1.89, 1.88, 8.08], [5.66, 5.68, 10.09], [7.55, 5.67, 10.07], [5.66, 7.55, 10.36], [5.66, 1.86, 10.09], [7.55, 1.87, 10.06], [5.66, 3.77, 9.86], [1.89, 5.62, 10.02], [3.77, 5.67, 10.07], [1.89, 0.0, 10.05], [1.89, 1.93, 10.01], [3.77, 1.87, 10.07], [1.89, 3.77, 10.15], [0.03, 0.0, 11.99], [5.66, 5.54, 11.96], [0.01, 3.78, 11.96], [5.66, 2.01, 11.97], [3.74, 0.0, 11.99], [1.89, 5.69, 11.96], [3.76, 3.78, 11.96], [1.89, 1.85, 11.96], [5.66, 5.66, 13.85], [0.0, 5.66, 13.85], [5.66, 0.0, 13.85], [5.66, 1.89, 13.85], [0.0, 1.89, 13.85], [5.66, 3.77, 13.85], [1.89, 5.66, 13.85], [3.77, 5.66, 13.85], [1.89, 0.0, 13.85], [1.89, 1.89, 13.85], [3.77, 1.89, 13.85], [1.89, 3.77, 13.85], [0.0, 0.0, 15.74], [5.66, 5.66, 15.74], [0.0, 3.77, 15.74], [5.66, 1.89, 15.74], [3.77, 0.0, 15.74], [1.89, 5.66, 15.74], [3.77, 3.77, 15.74], [1.89, 1.89, 15.74], [5.66, 5.66, 17.63], [0.0, 5.66, 17.63], [5.66, 0.0, 17.63], [5.66, 1.89, 17.63], [0.0, 1.89, 17.63], [5.66, 3.77, 17.63], [1.89, 5.66, 17.63], [3.77, 5.66, 17.63], [1.89, 0.0, 17.63], [1.89, 1.89, 17.63], [3.77, 1.89, 17.63], [1.89, 3.77, 17.63], [0.0, 0.0, 19.51], [5.66, 5.66, 19.51], [0.0, 3.77, 19.51], [5.66, 1.89, 19.51], [3.77, 0.0, 19.51], [1.89, 5.66, 19.51], [3.77, 3.77, 19.51], [1.89, 1.89, 19.51], [5.66, 5.64, 21.41], [7.54, 5.66, 21.4], [5.66, 7.55, 21.52], [5.66, 1.91, 21.41], [7.54, 1.89, 21.4], [5.66, 3.77, 21.34], [1.89, 5.67, 21.39], [3.78, 5.67, 21.4], [1.89, 7.55, 21.37], [1.89, 1.88, 21.39], [3.78, 1.88, 21.4], [1.89, 3.78, 21.42], [0.02, 0.0, 23.34], [5.66, 5.48, 23.34], [0.03, 3.78, 23.3], [5.66, 2.07, 23.34], [3.76, 7.55, 23.34], [1.89, 5.7, 23.27], [3.75, 3.78, 23.3], [1.89, 1.85, 23.27], [5.66, 5.72, 25.19], [7.56, 5.66, 25.1], [5.66, 0.0, 25.07], [5.66, 1.83, 25.19], [7.56, 1.89, 25.1], [1.89, 5.66, 25.1], [3.76, 5.66, 25.1], [1.89, 0.0, 25.16], [1.89, 1.89, 25.1], [3.76, 1.89, 25.1], [1.89, 3.78, 25.11], [1.89, 5.66, 37.88], [3.78, 3.78, 37.41], [1.89, 5.66, 35.4], [3.78, 3.78, 34.92], [3.78, 5.66, 33.27], [1.89, 3.78, 33.27], [1.89, 5.67, 31.62], [3.77, 3.78, 31.13], [1.89, 5.65, 29.14], [3.79, 3.78, 28.68], [3.83, 5.62, 27.15], [1.89, 3.78, 27.16], [5.66, 5.66, 37.88], [0.0, 3.78, 37.41], [5.66, 5.66, 35.4], [0.0, 3.78, 34.92], [0.0, 5.66, 33.27], [5.66, 3.78, 33.27], [5.66, 5.67, 31.62], [0.01, 3.78, 31.13], [5.66, 5.64, 29.14], [-0.02, 3.78, 28.68], [-0.05, 5.62, 27.15], [5.66, 3.78, 26.93], [1.89, 1.89, 37.88], [3.78, 0.0, 37.41], [1.89, 1.89, 35.4], [3.78, 0.0, 34.92], [3.78, 1.89, 33.27], [1.89, 0.0, 33.27], [1.89, 1.89, 31.62], [3.78, 0.0, 31.12], [1.89, 1.9, 29.14], [3.77, 0.0, 28.67], [3.83, 1.93, 27.15], [1.89, 0.0, 27.16], [5.66, 1.89, 37.88], [0.0, 0.0, 37.41], [5.66, 1.89, 35.4], [0.0, 0.0, 34.92], [0.0, 1.89, 33.27], [5.66, 0.0, 33.27], [5.66, 1.89, 31.62], [0.0, 0.0, 31.12], [5.66, 1.92, 29.14], [0.01, 0.0, 28.67], [-0.06, 1.93, 27.15], [5.66, 0.0, 27.2]], "largest_force_eV_per_A": 0.073}, "notes_on_the_results": {"warnings": ["LaAlO₃'s bare levels, and so the dipole, are those of its partly filled plane, and may be far from a real surface's. So may the line-up, where the crystals hardly bond."]}, "run_times": ["structure search with the learned potential PET-MAD and D3 (148 atoms): 413 s on 16 vCPUs (AMD EPYC).", "r²SCAN+rVV10 potentials and edges of a bulk crystal in our DFT code (5 atoms): 4 s on 16 vCPUs (AMD EPYC).", "HSE06 band edges of a bulk crystal in our DFT code (5 atoms): 5 s on 16 vCPUs (AMD EPYC).", "r²SCAN+rVV10 relaxation of a slab in our DFT code, 7 runs (48 to 148 atoms): 67 to 2,571 s each on 16 vCPUs (AMD EPYC, Intel Xeon).", "r²SCAN+rVV10 single point of a slab in our DFT code, 3 runs (148 atoms): 317 to 604 s each on 60 vCPUs (Intel Xeon).", "r²SCAN+rVV10 single point of a slab in our DFT code, 4 runs (48 to 100 atoms): 54 to 228 s each on 16 vCPUs (Intel Xeon)."]}